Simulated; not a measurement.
{"title": "Ag dissolved in ordered TiTaN₂", "series": ["Ag in conducting nitrides, between the sites", "Ag in conducting nitrides, on a metal's site", "Ag in conducting nitrides, on a non-metal's site", "Guests in ordered TiTaN₂, between the sites", "Guests in ordered TiTaN₂, on the N site", "Guests in ordered TiTaN₂, on the Ta site", "Guests in ordered TiTaN₂, on the Ti site"], "method": "Plane-wave PAW DFT in our DFT code, in a neutral periodic cell of the ideal crystal, of fixed size, at 0 K, with no zero-point energy or spin–orbit coupling. The learned potential PET-OMat-S 1.0 proposed starting structures, and gives none of the values. r²SCAN relaxed them with quicker settings: a 2×2×2 k-mesh, a smearing of 0.2 eV, coarser grids, larger cores for a host's late metals, and plane waves that fade out around 390 eV. r²SCAN's energies are single points at those structures, on a 6×6×6 mesh (interpolated from a coarser one) with that cutoff at 510 eV and a search for lower electronic and magnetic states, and are extrapolated from a smearing of 0.1 eV to none. PBEsol, RPBE and optB86b-vdW gave single points on the coarse mesh, with spin only where r²SCAN has moments and with those structures stretched to each one's own lattice, and take r²SCAN's correction for the mesh. Tantalum has 13 valence electrons.", "definitions": "A solution energy is that of putting one guest atom in the crystal, and is positive where that costs energy. The guest comes from face-centred cubic Ag. A removed host atom joins its own pure element (hexagonal close-packed Ti; body-centred cubic Ta; N₂ gas), so energies for different sites aren't for one equilibrium. A relaxation volume is by how much the defect would swell the crystal at a fixed shape (which the bulk modulus also assumes), from the cell's pressure. The strain energy is roughly what that swelling would take off the solution energy, and hasn't been taken off.", "known_errors": "These solution energies haven't been checked against measurements. In tests, a final mesh 1.6 times as dense moved 9 solution energies by 0.03 eV on average (0.9% of their size, and 0.06 eV at most). Cells of twice the size moved 15 solution energies by 0.05 eV on average (1.4% of their size, and 0.19 eV at most). VASP in our DFT code's place moved 9 solution energies by 0.01 eV on average (0.3% of their size, and 0.03 eV at most).", "host": {"name": "ordered TiTaN₂", "structure": "rock salt with its two metals in the γ-LiFeO₂ order, as a model of the random alloy", "space_group": "I4_1/amd (141)", "r²SCAN lattice constants, Å": [4.319, 4.319, 8.647], "r²SCAN bulk modulus, GPa": 322, "supercell": "128 sites, at least 12.22 Å from their images", "formation energy, eV per atom": {"r²SCAN": -1.5, "PBEsol": -1.53, "RPBE": -1.12, "optB86b-vdW": -1.53}, "r²SCAN mean Bader charges, e": {"Ti": 1.74, "Ta": 2.06, "N": -1.9}}, "sites": {"on the Ti site": {"solution energy, eV": {"against pure Ti": {"r²SCAN": 5.47, "PBEsol": 5.94, "RPBE": 5.39, "optB86b-vdW": 5.77}}, "agreement": "r²SCAN, PBEsol, RPBE and optB86b-vdW put it from 5.39 to 5.94 eV, a spread of 10% of r²SCAN's value.", "in r²SCAN": {"guest's nearest atoms' distances, Å": {"N": [2.3, 2.32, 2.32, 2.32, 2.32, 2.33]}, "guest's Bader charge, e": 0.54, "guest's Bader volume, Å³": 12.8, "guest's moment, μB": 0.0, "relaxation volume, Å³": 6.7, "those distances in the perfect crystal, Å": {"N": [2.14, 2.14, 2.16, 2.16, 2.16, 2.16]}, "guest's distance from the site, Å": 0.03, "largest move of a host atom, Å": 0.19, "strain energy of the fixed cell, eV": 0.03, "atoms around the guest (x y z from it, Å)": "N 0.00 0.00 -2.30; N -2.32 0.00 0.04; N 2.32 0.00 0.04; N 0.00 -2.32 0.04; N 0.00 2.32 0.04; N 0.00 0.00 2.33; Ti 2.20 0.00 -2.11; Ti -2.20 0.00 -2.11; Ti 0.00 2.17 2.21; Ti 0.00 -2.17 2.20; Ta -2.18 2.20 0.04; Ta -2.18 -2.20 0.04; Ta 2.18 -2.20 0.04; Ta 2.18 2.20 0.04; Ta 0.00 -2.22 -2.19; Ta 0.00 2.22 -2.18; Ta -2.19 0.00 2.23; Ta 2.19 0.00 2.23"}}, "on the Ta site": {"solution energy, eV": {"against pure Ta": {"r²SCAN": 3.93, "PBEsol": 4.82, "RPBE": 4.11, "optB86b-vdW": 4.53}}, "agreement": "r²SCAN, PBEsol, RPBE and optB86b-vdW put it from 3.93 to 4.82 eV, a spread of 23% of r²SCAN's value.", "in r²SCAN": {"guest's nearest atoms' distances, Å": {"N": [2.25, 2.27, 2.31, 2.34, 2.35, 2.36]}, "guest's Bader charge, e": 0.53, "guest's Bader volume, Å³": 12.8, "guest's moment, μB": 0.0, "relaxation volume, Å³": 5.7, "those distances in the perfect crystal, Å": {"N": [2.16, 2.16, 2.16, 2.16, 2.19, 2.19]}, "guest's distance from the site, Å": 0.11, "largest move of a host atom, Å": 0.18, "strain energy of the fixed cell, eV": 0.03, "atoms around the guest (x y z from it, Å)": "N -2.25 0.07 -0.05; N 0.11 -2.26 -0.02; N 0.09 0.09 2.31; N 0.08 2.34 -0.05; N 0.10 0.06 -2.35; N 2.36 0.08 -0.03; Ti -2.08 -2.13 -0.07; Ti -2.09 0.01 2.14; Ta 0.11 -2.07 2.19; Ta -2.02 0.13 -2.25; Ti 0.05 -2.11 -2.18; Ti 2.27 -2.03 -0.04; Ti -2.06 2.24 -0.01; Ti 2.25 0.06 2.07; Ta 0.11 2.23 2.09; Ti 0.07 2.20 -2.14; Ti 2.21 2.17 -0.03; Ta 2.22 0.07 -2.17"}}, "on the N site": {"solution energy, eV": {"against pure N": {"r²SCAN": 8.25, "PBEsol": 8.28, "RPBE": 7.4, "optB86b-vdW": 8.15}}, "agreement": "r²SCAN, PBEsol, RPBE and optB86b-vdW put it from 7.40 to 8.28 eV, a spread of 11% of r²SCAN's value.", "in r²SCAN": {"guest's nearest atoms' distances, Å": {"Ti": [2.35, 2.45, 2.45], "Ta": [2.48, 2.48, 2.59], "N": [2.86, 2.86, 2.93, 2.93, 3.04, 3.04, 3.05, 3.05]}, "guest's Bader charge, e": -0.79, "guest's Bader volume, Å³": 16.5, "guest's moment, μB": 0.0, "relaxation volume, Å³": 16.1, "those distances in the perfect crystal, Å": {"Ti": [2.14, 2.16, 2.16], "Ta": [2.16, 2.16, 2.19]}, "guest's distance from the site, Å": 0.15, "largest move of a host atom, Å": 0.37, "strain energy of the fixed cell, eV": 0.2, "atoms around the guest (x y z from it, Å)": "Ti 0.00 0.00 2.35; Ti -0.07 2.44 -0.28; Ti 0.07 -2.44 -0.28; Ta -2.46 -0.07 -0.30; Ta 2.46 0.07 -0.30; Ta 0.00 0.00 -2.59; N 0.03 2.11 1.92; N -0.03 -2.12 1.92; N -2.16 0.02 1.97; N 2.16 -0.03 1.97; N -2.18 2.10 -0.18; N 2.18 -2.11 -0.18; N 2.14 2.17 -0.18; N -2.14 -2.17 -0.18; N -0.01 2.15 -2.32; N 0.01 -2.15 -2.32; N 2.15 0.00 -2.40; N -2.15 0.00 -2.40"}}, "added, as an interstitial": {"solution energy, eV": {"r²SCAN": 11.0, "PBEsol": 11.43, "RPBE": 10.66, "optB86b-vdW": 11.12}, "agreement": "r²SCAN, PBEsol, RPBE and optB86b-vdW put it from 10.66 to 11.43 eV, a spread of 7% of r²SCAN's value.", "in r²SCAN": {"form": "The guest is on a site of N, 0.08 Å from its centre. Empty or shared site: N (3.1 Å from the guest). An atom of N (2.0 Å from the guest) lies off the sites, 1.92 Å from an atom of Ti. An atom of N (4.1 Å from the guest) lies off the sites, 1.84 Å from an atom of Ti.", "guest's nearest atoms' distances, Å": {"N": [1.98], "Ta": [2.41, 2.49, 2.56], "Ti": [2.46, 2.47, 2.48]}, "guest's Bader charge, e": -0.62, "guest's Bader volume, Å³": 15.5, "guest's moment, μB": 0.0, "relaxation volume, Å³": 27.9, "atoms around the guest (x y z from it, Å)": "N 0.00 1.42 1.38; Ta -0.04 -2.40 -0.20; Ti 2.45 0.05 -0.15; Ti -2.46 0.12 -0.13; Ti -0.02 -0.15 2.48; Ta -0.02 0.04 -2.49; Ta 0.01 2.55 -0.26; N 2.13 -2.10 -0.06; N -2.20 0.04 2.05; N 2.19 0.01 2.06; N -0.01 -2.15 2.10; N -2.17 -2.09 -0.08; N 0.01 -2.06 -2.27; N 2.14 0.08 -2.22; N -2.16 0.06 -2.22; N 2.18 2.20 -0.10; N -2.17 2.23 -0.09; N -0.02 2.26 -2.31", "strain energy of the fixed cell, eV": 0.61}}}, "run_times": ["r²SCAN relaxation of the perfect supercell, in our DFT code (128 atoms): 82 s on 16 vCPUs (AMD EPYC).", "r²SCAN single points at the full cutoff, on the fine mesh with a search for lower electronic states, and on the coarse mesh, in our DFT code, 8 runs (128 to 129 atoms): 599 to 1,807 s each on 32 vCPUs (AMD EPYC, Intel Xeon).", "single points in PBEsol, RPBE, optB86b-vdW, in our DFT code, 5 runs (128 to 129 atoms): 118 to 1,114 s each on 8 vCPUs (AMD EPYC, Intel Xeon).", "relaxations of a reference crystal or molecule in each functional, in our DFT code, 10 runs (1 to 8 atoms): 5 to 110 s each on 8 vCPUs (AMD EPYC).", "a search for single sites' forms with the learned potential PET-OMat-S 1.0, which only proposes structures, 3 runs (128 atoms): 72 to 83 s each on 4 vCPUs (AMD EPYC, Intel Xeon).", "r²SCAN relaxations of one site, in our DFT code, 3 runs (128 atoms): 139 to 220 s each on 8 vCPUs (AMD EPYC, Intel Xeon).", "a search for forms and paths with the learned potential PET-OMat-S 1.0, which only proposes structures (129 atoms): 879 s on 8 vCPUs (Intel Xeon).", "a stretch of the search for the lowest path, which is many r²SCAN relaxations and elastic bands, in our DFT code, 5 runs (129 atoms): 1,596 to 8,827 s each on 16 vCPUs (AMD EPYC, AMD EPYC 9755, Intel Xeon).", "single points in HSE06, in our DFT code (129 atoms): 64 s on one H100."]}